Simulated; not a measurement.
{"material": "amorphous Y₄₅Si₃₇Mg₁₈ oxide", "family": "silicate, aluminate and oxynitride glasses", "design": {"Al": 0, "Mg": 18, "Sr": 0, "La": 0, "Y": 45, "Sc": 0, "Ta": 0, "Ti": 0, "nitrogen": 0}, "nominal_atomic_percent": {"Y": 17.34, "Si": 14.26, "Mg": 6.94, "O": 61.46}, "method": "One small cell of this glass, which a learned potential quenched from the melt. r²SCAN in the DFT code relaxed the atoms without spin, in a cell whose volume the potential had set, and HSE06 was run on the result. A gap lies between a cell's highest filled and lowest empty levels at Γ, so tail and defect states count. The formation energy is from the elements' crystals and O₂ and N₂ molecules, with no correction. The quench is many orders of magnitude faster than any real melt's, and the glass has no hydrogen or pores, so a deposited film may be denser or lighter. This composition may crystallise or unmix when it is really melted.", "check_against_measurements": "None of these values has been checked against measurements.", "atoms_in_the_cell": {"Mg": 6, "O": 49, "Si": 11, "Y": 14}, "shows_crystalline_order": false, "formation_energy_ev_per_atom": -3.342, "r2scan_gap_ev": 4.461, "hse06_gap_ev": 5.494, "relaxation": {"converged": true, "steps": 6, "energy_change_ev": -0.088, "largest_force_left_ev_per_angstrom": 0.026}, "structure_from_the_learned_potential": {"cubic_cell_side_angstrom": 10.147, "positions_angstrom": {"Mg": [[3.839, 6.501, 4.588], [7.581, 2.621, 0.693], [3.006, 0.375, 3.865], [3.722, 5.086, 7.151], [0.364, 6.535, 3.168], [7.673, 1.797, 7.343]], "O": [[7.814, 6.23, 6.956], [3.44, 8.482, 1.317], [9.213, 1.335, 6.16], [8.078, 1.409, 9.21], [7.982, 3.694, 7.192], [2.546, 6.285, 2.869], [1.226, 0.225, 5.202], [9.852, 0.331, 0.703], [7.009, 9.363, 3.698], [0.748, 6.131, 5.119], [1.223, 8.462, 9.937], [7.209, 8.422, 0.676], [5.013, 8.746, 8.932], [4.802, 0.399, 2.952], [5.583, 4.68, 6.476], [8.636, 7.202, 2.969], [0.815, 3.667, 4.153], [3.008, 4.624, 5.271], [9.074, 6.88, 9.447], [4.661, 3.658, 3.384], [6.975, 1.019, 1.815], [6.917, 4.346, 1.978], [0.783, 7.121, 7.787], [5.68, 1.53, 7.575], [4.038, 1.206, 9.748], [3.469, 7.071, 6.555], [3.672, 1.108, 5.575], [6.365, 5.936, 9.697], [3.542, 2.962, 7.685], [6.669, 1.822, 4.442], [4.516, 4.995, 1.301], [0.655, 1.299, 8.75], [1.396, 3.3, 0.651], [9.217, 9.251, 8.53], [5.552, 6.187, 3.557], [0.971, 3.981, 6.804], [9.298, 0.73, 3.661], [9.406, 8.753, 5.397], [3.814, 5.604, 9.034], [9.195, 2.841, 1.903], [2.416, 1.642, 2.502], [2.552, 9.517, 7.488], [9.022, 4.135, 9.89], [0.013, 5.302, 1.733], [3.147, 8.444, 4.061], [6.499, 8.599, 6.535], [7.72, 4.747, 4.809], [0.99, 8.377, 2.623], [5.465, 3.444, 9.515]], "Si": [[0.049, 7.973, 8.979], [5.516, 4.831, 2.649], [1.352, 4.632, 5.354], [5.055, 5.021, 9.895], [9.722, 0.182, 5.119], [6.348, 0.662, 3.323], [2.555, 7.916, 2.578], [9.445, 0.586, 9.309], [4.657, 2.263, 8.66], [7.193, 4.825, 6.339], [10.056, 3.865, 0.991]], "Y": [[8.764, 2.9, 4.011], [8.782, 9.312, 2.196], [4.885, 2.834, 5.397], [1.535, 8.174, 5.9], [2.542, 3.799, 2.554], [5.335, 9.65, 0.849], [1.776, 1.592, 6.911], [7.032, 7.814, 8.551], [3.047, 7.757, 8.905], [9.572, 5.08, 8.003], [1.881, 0.979, 0.589], [4.675, 9.641, 6.818], [7.5, 7.535, 4.864], [8.017, 6.15, 1.155]]}}, "structure_relaxed_by_dft": {"cubic_cell_side_angstrom": 10.147, "positions_angstrom": {"Mg": [[3.832, 6.51, 4.547], [7.566, 2.598, 0.703], [3.013, 0.378, 3.886], [3.737, 5.126, 7.121], [0.356, 6.532, 3.155], [7.686, 1.797, 7.346]], "O": [[7.831, 6.23, 6.957], [3.414, 8.549, 1.327], [9.235, 1.322, 6.198], [8.07, 1.38, 9.21], [7.976, 3.698, 7.206], [2.534, 6.304, 2.829], [1.222, 0.221, 5.205], [9.853, 0.328, 0.709], [7.021, 9.352, 3.704], [0.783, 6.143, 5.097], [1.244, 8.483, 9.919], [7.216, 8.425, 0.693], [5.032, 8.748, 8.931], [4.809, 0.363, 2.997], [5.593, 4.698, 6.471], [8.634, 7.192, 2.964], [0.8, 3.686, 4.138], [2.999, 4.608, 5.25], [9.111, 6.874, 9.476], [4.649, 3.65, 3.363], [6.961, 1.008, 1.838], [6.93, 4.331, 2.006], [0.797, 7.114, 7.796], [5.68, 1.548, 7.567], [4.023, 1.225, 9.724], [3.477, 7.073, 6.535], [3.661, 1.118, 5.593], [6.377, 5.937, 9.691], [3.547, 2.984, 7.656], [6.655, 1.809, 4.471], [4.533, 5.013, 1.286], [0.651, 1.29, 8.755], [1.394, 3.283, 0.655], [9.231, 9.237, 8.54], [5.556, 6.175, 3.546], [0.946, 4.004, 6.793], [9.287, 0.754, 3.688], [9.396, 8.765, 5.385], [3.829, 5.616, 9.007], [9.193, 2.81, 1.871], [2.399, 1.64, 2.525], [2.557, 9.508, 7.481], [9.024, 4.116, 9.881], [0.001, 5.263, 1.742], [3.113, 8.451, 4.066], [6.5, 8.583, 6.544], [7.725, 4.753, 4.824], [0.963, 8.389, 2.604], [5.464, 3.453, 9.495]], "Si": [[0.068, 7.967, 8.987], [5.513, 4.821, 2.644], [1.346, 4.636, 5.346], [5.057, 5.031, 9.877], [9.722, 0.192, 5.131], [6.35, 0.649, 3.345], [2.529, 7.938, 2.575], [9.454, 0.572, 9.318], [4.646, 2.284, 8.645], [7.2, 4.828, 6.349], [10.051, 3.842, 0.975]], "Y": [[8.738, 2.917, 3.964], [8.794, 9.306, 2.219], [4.863, 2.843, 5.394], [1.542, 8.178, 5.9], [2.519, 3.797, 2.553], [5.348, 9.64, 0.871], [1.772, 1.56, 6.912], [7.041, 7.818, 8.554], [3.054, 7.765, 8.892], [9.571, 5.085, 8.007], [1.873, 0.926, 0.621], [4.696, 9.657, 6.841], [7.519, 7.531, 4.871], [8.011, 6.152, 1.168]]}}, "run_times": ["a learned potential's quench at 7 K/ps in LAMMPS, 4 melts to a run, 4 runs (397 to 402 atoms): 3,926 to 4,153 s each on 4 vCPUs (AMD EPYC).", "a learned potential's quench of 6 small cells in LAMMPS (80 atoms): 222 s on 4 vCPUs (Intel Xeon).", "r²SCAN relaxation, 6 runs (80 to 81 atoms): 33 to 63 s each on 16 vCPUs (AMD EPYC, Intel Xeon).", "r²SCAN single point, 6 runs (80 to 81 atoms): 6 to 14 s each on 16 vCPUs (AMD EPYC, Intel Xeon).", "HSE06 single point, 6 runs (80 to 81 atoms): 14 to 32 s each on 16 vCPUs (AMD EPYC, Intel Xeon)."]}